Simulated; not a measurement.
{"series": "added HX (11.2 per nm², or 3 for each (1×1) cell of the unreconstructed face), on a rearranged form of bare monoclinic ZrO₂(001)", "what_changes": "the halogen X", "about": "These values are gathered from the members' own records, and the series may have further members that aren't given here. A pair of members is compared in the methods that have both. The methods disagree on it if two put it in opposite orders, each by more than any stated margin, and it's otherwise too close to tell if one is within that margin. Signs are counted likewise. A percentage is null where the mean size is within the margin. Agreement between methods doesn't show that they're right.", "quantities": [{"quantity": "the mean energy of HX(g) → HX(surface, split or whole), in eV", "methods_and_checks": ["r²SCAN+rVV10, on the lowest structures that a search on learned potentials and DFT's relaxations found. A mean or a change counts from the starting surface. RPBE, rev-vdW-DF2 and HSE06 are single points on the r²SCAN+rVV10 structures and lattice, and of those only rev-vdW-DF2 has dispersion. The cell keeps the untreated lattice, so a modified layer can be strained. Energies have no zero-point, thermal or spin–orbit terms, and none is a barrier. These values haven't been checked against measurements. The starting surface is a rearranged form, which a search with nothing added found below the surface as it was first made."], "members": [{"member": "F", "note": "Back bonds broken in the cell: 4. Added atoms that lie beneath a neighbour, other than H on N, O or a halogen: 0. Still whole: 0 of the 12 HF. Formed, and still on the surface: 4 H₂O (4 bonded to an atom of the surface).", "r²SCAN+rVV10": -1.79, "RPBE": -0.98, "rev-vdW-DF2": -1.54, "HSE06": -1.44}, {"member": "Cl", "note": "Back bonds broken in the cell: 10. Added atoms that lie beneath a neighbour, other than H on N, O or a halogen: 3. Atoms other than H, N, O, S and halogens that lie over 1.2 Å from the starting places that they best match: 2 Zr (up to 4.8 Å; 2 lifted by over 1.5 Å, and at most 4.0). Still whole: 0 of the 12 HCl. New bonds among the surface's own atoms: 3 Zr–O. Formed, and still on the surface: 2 H₂O (2 bonded to an atom of the surface).", "r²SCAN+rVV10": -1.28, "RPBE": -0.62, "rev-vdW-DF2": -1.12, "HSE06": -1.01}, {"member": "Br", "note": "Back bonds broken in the cell: 10. Added atoms that lie beneath a neighbour, other than H on N, O or a halogen: 3. Atoms other than H, N, O, S and halogens that lie over 1.2 Å from the starting places that they best match: 2 Zr (up to 5.0 Å; 2 lifted by over 1.5 Å, and at most 4.3). Still whole: 0 of the 12 HBr. New bonds among the surface's own atoms: 3 Zr–O. Formed, and still on the surface: 2 H₂O (2 bonded to an atom of the surface).", "r²SCAN+rVV10": -1.26, "RPBE": -0.53, "rev-vdW-DF2": -1.07, "HSE06": -0.96}], "agreement": {"margin": 0.03, "all methods": {"on_each_member's_sign": {"agree": 3, "disagree": 0}, "on_each_pair's_order": {"agree": 2, "disagree": 0, "too_close_to_tell": 1}}, "RPBE against r²SCAN+rVV10": {"on_each_member's_sign": {"agree": 3, "disagree": 0}, "on_each_pair's_order": {"agree": 2, "disagree": 0, "too_close_to_tell": 1}, "mean_difference": 0.733, "mean_absolute_difference_as_percent_of_the_mean_size": 50.8, "mean_absolute_difference_in_changes_between_members_as_percent_of_their_mean_size": 28.3}, "rev-vdW-DF2 against r²SCAN+rVV10": {"on_each_member's_sign": {"agree": 3, "disagree": 0}, "on_each_pair's_order": {"agree": 2, "disagree": 0, "too_close_to_tell": 1}, "mean_difference": 0.2, "mean_absolute_difference_as_percent_of_the_mean_size": 13.9, "mean_absolute_difference_in_changes_between_members_as_percent_of_their_mean_size": 17.0}, "HSE06 against r²SCAN+rVV10": {"on_each_member's_sign": {"agree": 3, "disagree": 0}, "on_each_pair's_order": {"agree": 2, "disagree": 0, "too_close_to_tell": 1}, "mean_difference": 0.307, "mean_absolute_difference_as_percent_of_the_mean_size": 21.2, "mean_absolute_difference_in_changes_between_members_as_percent_of_their_mean_size": 15.1}}}, {"quantity": "the rise of the vacuum level over the slab's inside, in eV", "methods_and_checks": ["r²SCAN+rVV10, on the lowest structures that a search on learned potentials and DFT's relaxations found. A mean or a change counts from the starting surface. RPBE, rev-vdW-DF2 and HSE06 are single points on the r²SCAN+rVV10 structures and lattice, and of those only rev-vdW-DF2 has dispersion. The cell keeps the untreated lattice, so a modified layer can be strained. Energies have no zero-point, thermal or spin–orbit terms, and none is a barrier. These values haven't been checked against measurements. The starting surface is a rearranged form, which a search with nothing added found below the surface as it was first made. A rebuilt layer's shift of levels depends on the structure that its search ended in, which all the methods share. In 76 such layers a second search moved it by a mean 22% (0.24 eV) in r²SCAN+rVV10, and by up to 2 eV, with a change of sign. It moved 78 plain overlayers' shifts by a mean 4%, and seven of those by 0.05 to 0.5 eV."], "members": [{"member": "F", "r²SCAN+rVV10": -0.85, "RPBE": -0.77, "rev-vdW-DF2": -0.85, "HSE06": -0.85}, {"member": "Cl", "r²SCAN+rVV10": 0.43, "RPBE": 0.52, "rev-vdW-DF2": 0.36, "HSE06": 0.42}, {"member": "Br", "r²SCAN+rVV10": 0.47, "RPBE": 0.52, "rev-vdW-DF2": 0.36, "HSE06": 0.46}], "agreement": {"margin": 0.03, "all methods": {"on_each_member's_sign": {"agree": 3, "disagree": 0}, "on_each_pair's_order": {"agree": 2, "disagree": 0, "too_close_to_tell": 1}}, "RPBE against r²SCAN+rVV10": {"on_each_member's_sign": {"agree": 3, "disagree": 0}, "on_each_pair's_order": {"agree": 2, "disagree": 0, "too_close_to_tell": 1}, "mean_difference": 0.0733, "mean_absolute_difference_as_percent_of_the_mean_size": 12.6, "mean_absolute_difference_in_changes_between_members_as_percent_of_their_mean_size": 3.0}, "rev-vdW-DF2 against r²SCAN+rVV10": {"on_each_member's_sign": {"agree": 3, "disagree": 0}, "on_each_pair's_order": {"agree": 2, "disagree": 0, "too_close_to_tell": 1}, "mean_difference": -0.06, "mean_absolute_difference_as_percent_of_the_mean_size": 10.3, "mean_absolute_difference_in_changes_between_members_as_percent_of_their_mean_size": 8.3}, "HSE06 against r²SCAN+rVV10": {"on_each_member's_sign": {"agree": 3, "disagree": 0}, "on_each_pair's_order": {"agree": 3, "disagree": 0}, "mean_difference": -0.00667, "mean_absolute_difference_as_percent_of_the_mean_size": 1.1, "mean_absolute_difference_in_changes_between_members_as_percent_of_their_mean_size": 0.8}}}, {"quantity": "the energy to take off ZrX₄(g), in eV", "methods_and_checks": ["r²SCAN+rVV10. Each value is one local removal from the lowest structure that a search found, with ligands from within 5 Å. What stays behind was only relaxed, so a value is an upper bound, and can jump by several eV between members with the atom that was within reach and how well its hole heals. All the methods share those structures, so their agreement doesn't make such a jump a trend in etching. None has been checked against a measurement. RPBE, rev-vdW-DF2 and HSE06 are single points on the r²SCAN+rVV10 structures and lattice, and of those only rev-vdW-DF2 has dispersion. The cell keeps the untreated lattice, so a modified layer can be strained. Energies have no zero-point, thermal or spin–orbit terms, and none is a barrier."], "members": [{"member": "F", "note": "Bonds cut: 6 Zr–O and 6 Zr–F. It had 2 of its 4 ligands, and took 2 from other atoms.", "r²SCAN+rVV10": 5.43, "RPBE": 1.63, "rev-vdW-DF2": 4.36, "HSE06": 3.95}, {"member": "Cl", "note": "Bonds cut: 1 Zr–O and 2 Zr–Cl. It had 4 of its 4 ligands already. With the rest in its lowest known form it would be 1.96 eV in r²SCAN+rVV10.", "r²SCAN+rVV10": 2.35, "RPBE": 0.34, "rev-vdW-DF2": 2.02, "HSE06": 1.27}, {"member": "Br", "note": "Bonds cut: 2 Zr–O and 2 Zr–Br. It had 4 of its 4 ligands already. With the rest in its lowest known form it would be 1.76 eV in r²SCAN+rVV10.", "r²SCAN+rVV10": 2.36, "RPBE": -0.38, "rev-vdW-DF2": 2.01, "HSE06": 0.9}], "agreement": {"margin": 0.03, "all methods": {"on_each_member's_sign": {"agree": 2, "disagree": 1}, "on_each_pair's_order": {"agree": 2, "disagree": 0, "too_close_to_tell": 1}}, "RPBE against r²SCAN+rVV10": {"on_each_member's_sign": {"agree": 2, "disagree": 1}, "on_each_pair's_order": {"agree": 2, "disagree": 0, "too_close_to_tell": 1}, "mean_difference": -2.85, "mean_absolute_difference_as_percent_of_the_mean_size": 84.3, "mean_absolute_difference_in_changes_between_members_as_percent_of_their_mean_size": 58.1}, "rev-vdW-DF2 against r²SCAN+rVV10": {"on_each_member's_sign": {"agree": 3, "disagree": 0}, "on_each_pair's_order": {"agree": 2, "disagree": 0, "too_close_to_tell": 1}, "mean_difference": -0.583, "mean_absolute_difference_as_percent_of_the_mean_size": 17.3, "mean_absolute_difference_in_changes_between_members_as_percent_of_their_mean_size": 24.0}, "HSE06 against r²SCAN+rVV10": {"on_each_member's_sign": {"agree": 3, "disagree": 0}, "on_each_pair's_order": {"agree": 2, "disagree": 0, "too_close_to_tell": 1}, "mean_difference": -1.34, "mean_absolute_difference_as_percent_of_the_mean_size": 39.6, "mean_absolute_difference_in_changes_between_members_as_percent_of_their_mean_size": 13.0}}}, {"quantity": "the energy to take off H₂O(g), in eV", "methods_and_checks": ["r²SCAN+rVV10. Each value is one local removal from the lowest structure that a search found, with ligands from within 5 Å. What stays behind was only relaxed, so a value is an upper bound, and can jump by several eV between members with the atom that was within reach and how well its hole heals. All the methods share those structures, so their agreement doesn't make such a jump a trend in etching. None has been checked against a measurement. RPBE, rev-vdW-DF2 and HSE06 are single points on the r²SCAN+rVV10 structures and lattice, and of those only rev-vdW-DF2 has dispersion. The cell keeps the untreated lattice, so a modified layer can be strained. Energies have no zero-point, thermal or spin–orbit terms, and none is a barrier."], "members": [{"member": "F", "note": "Bonds cut: 1 Zr–O. It had 2 of its 2 ligands already.", "r²SCAN+rVV10": 1.03, "RPBE": 0.17, "rev-vdW-DF2": 0.84, "HSE06": 0.59}, {"member": "Cl", "note": "Bonds cut: 1 Zr–O. It had 2 of its 2 ligands already.", "r²SCAN+rVV10": 0.95, "RPBE": 0.71, "rev-vdW-DF2": 0.86, "HSE06": 0.82}, {"member": "Br", "note": "Bonds cut: 1 Zr–O. It had 2 of its 2 ligands already.", "r²SCAN+rVV10": 1.2, "RPBE": 0.36, "rev-vdW-DF2": 1.01, "HSE06": 0.85}], "agreement": {"margin": 0.03, "all methods": {"on_each_member's_sign": {"agree": 3, "disagree": 0}, "on_each_pair's_order": {"agree": 1, "disagree": 2}}, "RPBE against r²SCAN+rVV10": {"on_each_member's_sign": {"agree": 3, "disagree": 0}, "on_each_pair's_order": {"agree": 1, "disagree": 2}, "mean_difference": -0.647, "mean_absolute_difference_as_percent_of_the_mean_size": 61.0, "mean_absolute_difference_in_changes_between_members_as_percent_of_their_mean_size": 248.0}, "rev-vdW-DF2 against r²SCAN+rVV10": {"on_each_member's_sign": {"agree": 3, "disagree": 0}, "on_each_pair's_order": {"agree": 2, "disagree": 0, "too_close_to_tell": 1}, "mean_difference": -0.157, "mean_absolute_difference_as_percent_of_the_mean_size": 14.8, "mean_absolute_difference_in_changes_between_members_as_percent_of_their_mean_size": 40.0}, "HSE06 against r²SCAN+rVV10": {"on_each_member's_sign": {"agree": 3, "disagree": 0}, "on_each_pair's_order": {"agree": 1, "disagree": 1, "too_close_to_tell": 1}, "mean_difference": -0.307, "mean_absolute_difference_as_percent_of_the_mean_size": 28.9, "mean_absolute_difference_in_changes_between_members_as_percent_of_their_mean_size": 124.0}}}]}